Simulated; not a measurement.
{"formula": "FrGdS4", "space_group": "P4/nbm", "property": "orbital make-up of the electronic states", "method": {"name": "r²SCAN+rVV10, with Löwdin's projections of the states", "program": "our DFT code", "known_error": "In our tests on 61 crystals, our DFT code and VASP agreed within 0.05 eV on a centre and 1 point on a share nine times in ten, but another choice of orbitals often changes a share by 10 to 60% of itself, and typically moves a centre by 0.1 eV, or by 0.3 for an early metal's d and 0.7 for a metal's p."}, "notes": ["Our DFT code projects the states on free atoms' orbitals, made orthogonal by Löwdin's method, and our own script averages over energy, so counts and shares are approximate.", "A shell's centre is the mean energy of the middle 80% of its filled states, over all its element's atoms, and its marks are the means around their 10% and 90% points. Its count includes its share of the bonds, so a formally empty shell has one too.", "r²SCAN puts Gd's filled 4f states about 3 eV too high, and its empty ones too low.", "Energies are from the valence-band top, and states are counted down to −12 eV, or −17 for Gd 5d and S 3p. A shell may have gaps between its marks, so its centre is a mean and needn't be a level. Weight in a distant band can pull a mark far out, and the centre too.", "The shares of the highest filled and the lowest empty state are means over any states that are degenerate with them. Those within 0.3 eV can differ, since a flatter band nearby can outweigh that state.", "The rest of the states lies in shells that aren't named, such as most elements' outer s, or in no orbital, as between the atoms. Most metals' empty p shells aren't projected on, so their neighbours' counts and shares take in part of that weight.", "The d shell of Gd is wide enough to take in part of the neighbours' states, so its weight in the filled states can be too high.", "These states are calculated without spin–orbit coupling, which would split Gd 4f.", "The remaining notes are on the crystal's structure and ground state.", "Nearly all the compounds of Fr from which the hull is built are copies of like elements' compounds, so a missing competing phase is likelier than usual.", "The gap in r²SCAN+rVV10 is typically 20 to 30% too narrow, by our tests.", "r²SCAN+rVV10 can choose the wrong magnetic order, or give one to a crystal that really has none."], "structure": {"origin_choice": 2, "cell": {"a": 5.989, "c": 8.753}, "sites": [["Fr", "2a", 0.25, 0.25, 0], ["Gd", "2b", 0.25, 0.25, 0.5], ["S", "8m", 0.1258, 0.8742, 0.3142]], "relaxed_in": "r²SCAN+rVV10", "starting_structure": "a guess, made by putting other elements into another crystal's structure, with its cell estimated from like compounds, by learned potentials and a fit to DFT's volumes"}, "values": {"filled_shells": {"Gd 5d": {"electrons_per_atom": 1.9, "centre_eV": null, "lower_mark_eV": null, "upper_mark_eV": -1.2}, "Gd 4f": {"electrons_per_atom": 7.1, "centre_eV": -4.91, "lower_mark_eV": -5.0, "upper_mark_eV": -4.8}, "S 3p": {"electrons_per_atom": 4.5, "centre_eV": -3.31, "lower_mark_eV": -6.6, "upper_mark_eV": -1.1}}, "shares_within_0.3_eV_of_the_valence_band_top_percent": {"S 3p": 86, "Gd 5d": 7, "Gd 4f": 6, "the rest": 1}, "shares_within_0.3_eV_of_the_conduction_band_bottom_percent": {"S 3p": 39, "Gd 5d": 26, "Gd 4f": 15, "the rest": 20}, "shares_of_the_highest_filled_state_percent": {"S 3p": 87, "Gd 4f": 7, "Gd 5d": 5, "the rest": 1}, "shares_of_the_lowest_empty_state_percent": {"S 3p": 40, "Gd 5d": 30, "Gd 4f": 8, "the rest": 22}}, "ground_state": {"method": "r²SCAN+rVV10", "program": "our DFT code", "energy_above_hull_meV_per_atom": 8, "magnetic_order": "antiferromagnetic"}, "notes_on_the_results": {"notes": ["Part of Gd 5d lies far down, among the s bands, which pull its lower mark down to −12.8 eV, and can pull its centre too, which comes out at −4.11 eV, so neither is given as a value."]}, "run_times": {"this_property": ["Our DFT code, r²SCAN+rVV10 single point with density of states (12 atoms, 75 k-points, 700-point k-mesh for the density of states, spin-polarised): 1.8 min on 16 vCPUs (Intel Xeon)."]}}